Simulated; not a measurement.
{"formula": "Ti3Ir2Si3", "space_group": "Cmcm", "property": "plasma frequency and Fermi velocity", "method": {"name": "r²SCAN", "program": "The DFT code and BoltzTraP2 26.3.1", "known_error": "In our tests on 28 metals, its plasma frequencies missed the measured ones by 13% in the median and were mostly too high, most of all in the magnets Fe and FeSn, at 1.7 and 2.6 times the measured."}, "notes": ["BoltzTraP2 interpolated the bands from 420 irreducible k-points. The sums over the Fermi surface are at 300 K, without spin–orbit coupling. The plasma frequency is Drude's, unscreened. All electrons are taken to have one mean free path λ, which isn't calculated. Correlations that make electrons heavier are left out."], "structure": {"cell": {"a": 3.815, "b": 10.032, "c": 12.389}, "sites": [["Ti", "4c", 0, 0.1477, 0.25], ["Ti", "8f", 0, 0.4329, 0.116], ["Ir", "8f", 0, 0.2751, 0.587], ["Si", "4c", 0, 0.8569, 0.25], ["Si", "8f", 0, 0.1003, 0.0454]], "relaxed_in": "r²SCAN", "starting_structure": "a guess, made by putting other elements into a known structure and scaling its cell"}, "values": {"plasma_frequency_eV": 3.1, "rms_fermi_velocity_1e5_m_per_s": 3.01, "resistivity_times_mean_free_path_1e-16_ohm_m2": 16.6, "lowest_plasma_frequency_eV": 2.94, "highest_plasma_frequency_eV": 3.28, "resistivity_times_mean_free_path_along_best_axis_1e-16_ohm_m2": 14.4, "resistivity_times_mean_free_path_along_worst_axis_1e-16_ohm_m2": 18.4}, "ground_state": {"method": "r²SCAN", "program": "dft", "energy_above_hull_meV_per_atom": 82, "magnetic_order": "none"}, "notes_on_the_results": {"notes": ["The plasma frequency is 3.28 eV along c, 3.07 along b and 2.94 along a, with a root mean square of 3.10. On their own k-mesh, these sums have 0.60 states per eV and atom at the Fermi level.", "The resistivity times λ is 14.4 × 10⁻¹⁶ Ω m² along c, 17.6 along a and 18.4 along b, with a harmonic mean of 16.6."]}, "run_times": {"this_property": ["r²SCAN single point with band energies, 5 runs (16 atoms, 192 k-points): from 16 s (bands at 68 k-points) to 44 s (bands at 320 k-points) on 16 vCPUs, summing to 2.0 min.", "BoltzTraP2, band interpolation and Boltzmann transport, 3 runs (16 atoms, 9 bands): from 3 s (68 irreducible k-points) to 3 s (420 irreducible k-points) on 4 vCPUs (AMD EPYC), summing to 9 s.", "Together these used 33 vCPU-minutes."]}}